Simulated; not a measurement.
{"film": "amorphous InGaZnO₄ (cooled at 270 K/ps)", "defect": "one added O", "method": "Plane-wave PAW DFT in our DFT code, at the one k-point (¼, ¼, ¼) and at the film's own fixed lattice. r²SCAN found the structures, with the middle of a smooth cutoff at 330 eV in the searches and then at 540 eV. HSE06, DD-PBE0 and HISS are single points at those structures, at 510 eV. DD-PBE0 has 1/ε∞ = 0.279 of exact exchange, by the film's calculated ε∞, and HISS is a double range-separated hybrid. An even number of electrons was relaxed without spin, and then tested for a lower magnetic state in r²SCAN, but in the hybrids only at a peroxide's saddles with a narrow gap. \"HSE06, relaxed\" is no single point, but has each structure converged again in HSE06. At each charge DFT relaxed starting structures about the site. Where a first round of those gave a form of the wanted sort, with an even number of electrons, a learned potential proposed more. The lowest form of that sort was taken, which needn't be the lowest in the cell. Where hops were searched, it then settled, step by step, into any lower minimum that it reaches with its charge kept, either over less than 0.2 eV or, if that minimum is no hop away, by a way no higher than its lowest hop. The film wasn't annealed about it. At −2 the added O is an oxide ion like the rest, and is taken to be the one that is left over when all O are matched to the perfect film's sites by the least movement. At 0 two O are bonded, as a peroxide. The first starts lay within about 3.5 Å of the chosen O, and were followed wherever they relaxed to. The charge −1, which has one hole within 4.2 Å of the added O, was searched from their forms. A single hole counts as trapped if two atoms have at least 0.45 of its spin in r²SCAN, by Hirshfeld's moments. r²SCAN tends to spread a hole, and to distort the film too little about it. It may find none where a hybrid would, and the hybrids' single points may bind one too weakly. That, or a missed form, would make the correlation energy U too low. So a hole was also relaxed in HSE06 directly, with the metals pushed back from one O near the defect, and the spin set there. It began from r²SCAN's lowest minimum, or from the form with no hole, and r²SCAN's starts may include its result. In \"HSE06, relaxed\", levels and comparisons between sites take the lower of the two forms, unless that hole went over 4.2 Å away. Where it's over 0.1 eV the lower, those comparisons leave out the other methods' values that involve this charge, as a film's means always do. They leave out those values in every method where HSE06's hole didn't stay at the defect, and r²SCAN's lies over 0.2 eV above one that spread or went elsewhere. A hop moves the defect by over 1.5 Å, or changes which anions are bonded to each other. It keeps its charge all the way, and in r²SCAN has a barrier back of at least 0.15 eV. Ways on which the charge leaves for a band weren't aimed at, and don't count. An oxide ion often moves by pushing on the next, so any O within 3 Å of it may make that move. But where the spare's own place moves no more than 1.5 Å, it's called a rearrangement, and isn't ranked among the ion's hops. A peroxide's paths were searched without spin, so a lower one on which its two holes part would be missed. A hop's barrier is r²SCAN's highest saddle over the start, with no zero-point energy or correction for images. Where it has several, those within 0.1 eV of that one were tested too, and some lower ones, as where its prefactor is large. So was every saddle at which a peroxide's bond is over 1.6 Å long, or shared with a third O, as the hybrids raise those. Its rate adds the waiting time over any of them that lengthens the wait by a quarter or more in some method. An untested one may still be the slowest. A rate is along that one way, and counts no time in any minimum but the start. A hop's end may fall further. A single hop may be undone, so these aren't the activation energies of diffusion. Rates are from harmonic transition-state theory with quantum modes and no thermal expansion, times Skodje and Truhlar's tunnelling factor for a parabolic barrier. A prefactor is one saddle's rate divided by exp(−barrier/kT), so it includes the zero-point energy, which the barrier leaves out. Every method's rate has r²SCAN's prefactor, in which any other mode within 15 cm⁻¹ of zero counts as 15. A hop is a site's lowest of its sort in r²SCAN, even where the defect would sooner ionise. A site has no value where none of that sort was converged, and may have none where its search suggests a lower one, so those that have one needn't be typical. Nor has it one in a method in which the hop is shallow, with a filled level at its start or a counted saddle over the conduction edge or within 0.3 eV of it. Of a site's hops that end with the same sort of bonds among anions, only the lowest counts, and none does where a lower way was left unjoined. Two sites that lead to one form and hop count once. Each quantity is over the sites that have it in all the methods shown, if there are at least four, and a method that lacks over a fifth of its sites isn't shown. Any groups are by the metals about the defect's anion at the start.", "film's_making": "The film is modelled by 8 cubic, periodic and stoichiometric cells of 168 atoms, with no surface and no hydrogen of their own. A learned potential cooled each from a melt, at 270 K/ps from 1,900 to 700 K, at no pressure. r²SCAN relaxed the cells to zero pressure, though a cube keeps a shear stress of about 1 GPa, and aged them: it put a vacancy (neutral, and +2) or a proton at each O, or a hydride beside each metal atom, relaxed, undid that and relaxed again, and kept any form that was over 0.04 eV lower with no O–O or metal–metal bond. A wider search can still find lower ones. A sputtered or ALD film isn't made so, and its structure may differ.", "known_errors": {"hops": "At 14 sites of seven such defects in two compositions, r²SCAN's search was repeated with about twice the starts and paths. Two, of F and Cl in an O's place, found lower starts and hadn't ended. Of the others' 14 lowest barriers, eight stayed within 0.05 eV, and six fell, by 3 to 23%, so a lower hop is often missed. Converged again in cells four times as large, in r²SCAN at the lower cutoff, 13 barriers moved by 0.06 eV (root mean square; 4% of their mean), and one of them by about 20%. Another, which moves 26 atoms, didn't converge there. At the same structures, 94 r²SCAN barriers, none of them O₂'s, differed in VASP by 0.05 eV (root mean square; 4% of their mean), and the oxide ion's by 9%. Against the RPA at the same structures, 131 barriers of F, Cl, N₂ and the oxide ion differed by 8% in r²SCAN, 4% in HSE06, 5% in DD-PBE0 and 14% in HISS (root mean squares, over their mean of 1.3 eV). But 31 of a peroxide were on average 5% under the RPA's in r²SCAN, and 28% over it in HSE06, 33% in DD-PBE0 and 55% in HISS. These defects' prefactors weren't tested, and nor was the harmonic approximation."}, "lab_check": {"hops": "We know of no measured barrier or rate that is surely this defect's, so these values are unchecked."}, "density_g/cm³": 5.75, "sites": "16 in 8 cells, each an O that was chosen at random, apart from its cell's others", "of_which_are_in_a_lower_form_of_their_cell,_to_which_the_defect_led,_and_needn't_be_typical": 6, "sites_at_which_a_hop_was_found,_by_charge": {"−2": 16, "0": 16}, "the barrier of the lowest hop found at charge −2 (the spare oxide ion moves on), in eV": {"sites": 14, "mean": {"r²SCAN": 0.73, "HSE06": 0.77, "DD-PBE0": 0.79, "HISS": 0.86, "HSE06, relaxed": 0.77}, "standard_deviation": {"r²SCAN": 0.29, "HSE06": 0.29, "DD-PBE0": 0.3, "HISS": 0.36, "HSE06, relaxed": 0.29}, "least": {"r²SCAN": 0.34, "HSE06": 0.34, "DD-PBE0": 0.33, "HISS": 0.28, "HSE06, relaxed": 0.33}, "most": {"r²SCAN": 1.49, "HSE06": 1.56, "DD-PBE0": 1.57, "HISS": 1.7, "HSE06, relaxed": 1.55}, "note": "At 2 of them, in some method and with electrons at the conduction edge, the defect may sooner change its charge."}, "log10 of the rate per second of the lowest hop found at charge −2 (the spare oxide ion moves on), at 100 °C": {"sites": 14, "mean": {"r²SCAN": 3.0, "HSE06": 2.3, "DD-PBE0": 2.1, "HISS": 0.8, "HSE06, relaxed": 2.3}, "standard_deviation": {"r²SCAN": 4.0, "HSE06": 4.0, "DD-PBE0": 4.0, "HISS": 4.9, "HSE06, relaxed": 4.0}}, "log10 of the rate per second of the lowest hop found at charge −2 (the spare oxide ion moves on), at 250 °C": {"sites": 14, "mean": {"r²SCAN": 5.8, "HSE06": 5.3, "DD-PBE0": 5.1, "HISS": 4.3, "HSE06, relaxed": 5.3}, "standard_deviation": {"r²SCAN": 2.9, "HSE06": 2.9, "DD-PBE0": 2.9, "HISS": 3.4, "HSE06, relaxed": 2.9}}, "log10 of the rate per second of the lowest hop found at charge −2 (the spare oxide ion moves on), at 400 °C": {"sites": 14, "mean": {"r²SCAN": 7.3, "HSE06": 7.0, "DD-PBE0": 6.8, "HISS": 6.2, "HSE06, relaxed": 7.0}, "standard_deviation": {"r²SCAN": 2.3, "HSE06": 2.3, "DD-PBE0": 2.3, "HISS": 2.7, "HSE06, relaxed": 2.3}}, "the barrier of the lowest hop found at charge 0 (the O–O bond passes to another pair of O), in eV": {"sites": 16, "mean": {"r²SCAN": 1.01, "HSE06": 1.43, "DD-PBE0": 1.51, "HISS": 1.78, "HSE06, relaxed": 1.43}, "standard_deviation": {"r²SCAN": 0.19, "HSE06": 0.22, "DD-PBE0": 0.23, "HISS": 0.28, "HSE06, relaxed": 0.21}, "least": {"r²SCAN": 0.66, "HSE06": 1.06, "DD-PBE0": 1.1, "HISS": 1.27, "HSE06, relaxed": 1.06}, "most": {"r²SCAN": 1.35, "HSE06": 1.87, "DD-PBE0": 1.98, "HISS": 2.39, "HSE06, relaxed": 1.86}, "note": "At 16 of them, in some method and with electrons at the conduction edge, the defect may sooner change its charge."}, "log10 of the rate per second of the lowest hop found at charge 0 (the O–O bond passes to another pair of O), at 100 °C": {"sites": 16, "mean": {"r²SCAN": -0.2, "HSE06": -6.0, "DD-PBE0": -7.0, "HISS": -10.8, "HSE06, relaxed": -5.9}, "standard_deviation": {"r²SCAN": 2.6, "HSE06": 2.8, "DD-PBE0": 2.9, "HISS": 3.6, "HSE06, relaxed": 2.7}}, "log10 of the rate per second of the lowest hop found at charge 0 (the O–O bond passes to another pair of O), at 250 °C": {"sites": 16, "mean": {"r²SCAN": 3.6, "HSE06": -0.6, "DD-PBE0": -1.3, "HISS": -3.9, "HSE06, relaxed": -0.5}, "standard_deviation": {"r²SCAN": 1.8, "HSE06": 2.0, "DD-PBE0": 2.0, "HISS": 2.5, "HSE06, relaxed": 2.0}}, "log10 of the rate per second of the lowest hop found at charge 0 (the O–O bond passes to another pair of O), at 400 °C": {"sites": 16, "mean": {"r²SCAN": 5.7, "HSE06": 2.5, "DD-PBE0": 1.9, "HISS": -0.1, "HSE06, relaxed": 2.5}, "standard_deviation": {"r²SCAN": 1.4, "HSE06": 1.5, "DD-PBE0": 1.6, "HISS": 1.9, "HSE06, relaxed": 1.5}}}